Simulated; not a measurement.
{"property": "nucleation of a metal on a surface: a small cluster, flat against heaped", "metal": "Sb", "atoms": 6, "substrate": "Rh(111)", "series": ["Sb clusters on Rh(111), by the number of atoms", "Clusters of 6 atoms on Rh(111), by the metal", "Clusters of 6 Sb atoms, by the substrate"], "slab": "The slab was cut from the bulk crystal, and its lowest 32 atoms are held. Its cell has 64 atoms.", "method": "Plane-wave PAW DFT, with a dipole correction, a 3×3 k-mesh and 0.15 eV of Gaussian smearing, from which the energies are extrapolated to none. PBEsol (cutoff 420 eV) chose the structures. r²SCAN+rVV10 (450 eV) and RPBE (420 eV) relaxed those again wherever they give a value, with no wider search. Each of these has its own lattice constant. In the DFT code each final energy had a search for lower electronic states with collinear spins, which doesn't try every magnetic order. There is no spin–orbit, zero-point or thermal term, and no vibrations were calculated. The free atom is in each method's lowest state, which needn't be the real atom's.", "search": "The learned potentials PET-MAD-S v1.6.0 and PET-OMat-S v1.0.0 (with D3) relaxed 220 random, grown and altered starts, and any that split or came within 4.3 Å of its periodic image was dropped. PBEsol at 420 eV on a 2×2 k-mesh shifted off Γ began to relax 7 of their low structures, and went on with 4, of which 4 had the full settings. A potential also chose some of the relaxations' steps, but every structure here ends on DFT's own forces (at most 0.06 eV/Å, or 0.08 in the other relaxed methods).", "definitions": "A cluster is heaped if an atom sits on top of others, or stands over 1.2 Å above one and clearly further from the slab, so an upright one counts. Any other is called flat, and can be tilted, puckered or even three-dimensional. Either may be a saddle. One under which a bond of the slab has parted counts apart, as reacted. Reactions, alloying and defects weren't searched for. But for their difference, the energies are of the lower of flat and heaped, and a positive binding is a gain.", "known_errors": "This method missed our own marks against measurements. In r²SCAN+rVV10, dimers' binding on metals had a median error of 47% (0.09 eV; always guessing the measured median gives 34%), too strong in 6 of 14, with the right sign in 10 of 11 changes over 0.1 eV. Lone atoms' binding, nearly all on metals, had a median error of 26% (0.53 eV; always guessing the measured median gives 15%), too strong in 21 of 26, with the right sign in 48 of 62 changes over 0.1 eV. Whether the flat cluster of six is the lower gave the observed wetting in 50 of 59 pairs, and wrongly said 'wets' in 9 and 'does not wet' in 0, while guessing that metals alone are wetted gets 50. No nitride, silica or passivated face was among these. A search of twice the effort from another seed, on 25 random pairs of this sort, ended over 0.1 eV lower for 8 of 129 structures and as much higher for 1 (by at most 1.2 eV, or 11% of that one's binding against free atoms). It found 6 forms that the first hadn't, and missed 3. With a denser mesh (and a metal one layer thicker) or a wider sheet, the binding per atom of 12 clusters of four against free atoms moved by at most 0.09 eV (2%). Heaped less flat moved by at most 0.11 eV (10% of its mean size), but for one case whose new search missed the lowest heap, by 2.0 eV.", "doubts": ["Some of these results are doubtful; see the notes after them."], "energies_eV": {"heaped less flat, for the whole cluster (positive if flat is lower)": {"PBEsol": 5.08, "r²SCAN+rVV10": 5.33, "RPBE": 4.35}, "binding per atom, against lone adatoms": {"PBEsol": -0.12, "r²SCAN+rVV10": -0.13, "RPBE": -0.15}, "binding of the last atom, against a lone adatom": {"PBEsol": -0.45, "r²SCAN+rVV10": -0.48, "RPBE": -0.5}, "binding per atom, against free atoms": {"PBEsol": 4.89, "r²SCAN+rVV10": 4.64, "RPBE": 3.83}, "binding against two clusters, of 4 and 2 atoms": {"PBEsol": -0.59, "r²SCAN+rVV10": -0.6, "RPBE": -0.66}, "binding against two clusters, of 3 and 3 atoms": {"PBEsol": -0.67, "r²SCAN+rVV10": -0.69, "RPBE": -0.76}}, "agreement_on_the_sign": {"heaped less flat, for the whole cluster (positive if flat is lower)": "all 3 methods agree", "binding per atom, against lone adatoms": "all 3 methods agree"}, "structures_in_PBEsol": {"surface_cell_ang": [[10.69, 0.0], [5.35, 9.26]], "flat": {"shape": "planar", "raised_atoms": 0, "distances_between_neighbours_ang": [3.07, 3.07, 3.3, 3.3, 3.31, 3.31], "each_atom's_nearest_in_the_slab_ang": ["Rh 2.49, Rh 2.65, Rh 2.72", "Rh 2.53, Rh 2.62, Rh 2.63", "Rh 2.54, Rh 2.62, Rh 2.62", "Rh 2.53, Rh 2.62, Rh 2.63", "Rh 2.49, Rh 2.65, Rh 2.72", "Rh 2.56, Rh 2.63, Rh 2.63"], "heights_over_the_clean_slab's_highest_atom_but_H_ang": [2.14, 2.15, 2.14, 2.15, 2.15, 2.19], "largest_move_of_a_slab_atom_but_H_ang": 0.16, "bader_charge_e": 2.27, "atoms'_Hirshfeld_moments_muB": [0.0, 0.0, 0.0, 0.0, 0.0, 0.0], "moment_of_the_cell_muB": 0.0, "work_function_eV": 4.34, "binding_within_the_cluster_lifted_off_and_frozen_eV": 8.52, "binding_of_that_frozen_cluster_to_the_slab_eV": 20.8, "distance_to_its_periodic_image_ang": 4.6, "atoms_from_its_middle_ang": ["Sb 0.18 -3.63 -0.01", "Sb 0.28 3.15 -0.01", "Sb -2.57 1.48 -0.01", "Sb -2.59 -1.82 0.00", "Sb 3.24 1.66 -0.01", "Sb 1.46 -0.84 0.04"], "nearest_slab_atoms_ang": ["Rh 4.34 2.18 -2.18", "Rh 0.28 -4.85 -2.18", "Rh 0.26 4.53 -2.13", "Rh -3.79 -2.49 -2.13", "Rh -3.76 2.17 -2.14", "Rh 0.26 -0.15 -2.11", "Rh 1.61 2.17 -2.04", "Rh -2.41 -0.17 -2.04", "Rh -1.08 -2.48 -2.04", "Rh -1.06 2.17 -2.05", "Rh 2.98 -0.17 -2.00", "Rh 1.63 -2.50 -2.00"]}, "heaped": {"shape": "three-dimensional", "raised_atoms": 2, "distances_between_neighbours_ang": [2.69, 3.0, 3.0, 3.01, 3.01, 3.18, 3.19, 3.6, 3.6], "each_atom's_nearest_in_the_slab_ang": ["Rh 2.51, Rh 2.65, Rh 2.66", "Rh 2.51, Rh 2.64, Rh 2.64", "Rh 2.51, Rh 2.65, Rh 2.66", "Rh 4.32", "Rh 2.51, Rh 2.64, Rh 2.64", "Rh 4.33"], "heights_over_the_clean_slab's_highest_atom_but_H_ang": [2.16, 2.15, 2.16, 4.55, 2.15, 4.55], "largest_move_of_a_slab_atom_but_H_ang": 0.23, "bader_charge_e": 1.5, "atoms'_Hirshfeld_moments_muB": [0.0, 0.0, 0.0, 0.0, 0.0, 0.0], "moment_of_the_cell_muB": 0.0, "work_function_eV": 4.26, "binding_within_the_cluster_lifted_off_and_frozen_eV": 13.09, "binding_of_that_frozen_cluster_to_the_slab_eV": 11.15, "distance_to_its_periodic_image_ang": 6.1, "atoms_from_its_middle_ang": ["Sb 2.36 -0.47 -0.79", "Sb -0.76 -2.28 -0.80", "Sb 0.77 2.28 -0.79", "Sb -0.68 1.16 1.59", "Sb -2.35 0.49 -0.80", "Sb 0.66 -1.17 1.59"], "nearest_slab_atoms_ang": ["Rh 3.39 -1.22 -2.95", "Rh 0.64 3.54 -2.95", "Rh -0.68 -3.57 -2.95", "Rh -3.43 1.20 -2.95", "Rh -0.69 1.19 -2.73", "Rh 0.68 -1.19 -2.73", "Rh -2.05 -1.18 -2.83", "Rh 2.01 1.16 -2.84"]}}, "lone_adatom": {"binding_against_the_free_atom_eV": {"PBEsol": 5.0, "r²SCAN+rVV10": 4.77, "RPBE": 3.98}, "in_PBEsol": {"each_atom's_nearest_in_the_slab_ang": ["Rh 2.56, Rh 2.56, Rh 2.56"], "heights_over_the_clean_slab's_highest_atom_but_H_ang": [2.05], "largest_move_of_a_slab_atom_but_H_ang": 0.08, "bader_charge_e": 0.47, "atoms'_Hirshfeld_moments_muB": [0.0], "moment_of_the_cell_muB": 0.0, "work_function_eV": 5.01}}, "free_atom's_unpaired_electrons": {"PBEsol": 3.0, "r²SCAN+rVV10": 3.0, "RPBE": 3.0}, "clean_slab_in_PBEsol": {"work_function_eV": 5.29}, "other_runs": "Those of the lone adatom, the clean slab and the other references are in this pair's record of two atoms, and each smaller cluster's in its own.", "notes_on_the_results": {"doubts": ["With 6 Sb a learned potential gave a lower structure that came too near its periodic image, such as an endless chain, so a larger cell may hold a lower and longer shape.", "The program questioned the state or energy of the flat cluster of 5 in r²SCAN+rVV10 (unconfirmed_state), the flat cluster in r²SCAN+rVV10 (unconfirmed_state) and the heaped cluster in r²SCAN+rVV10 (lower_energy_magnetic_state).", "The clean slab is magnetic in r²SCAN+rVV10, which may be an artefact, and the energies there include whatever of that magnetism the metal quenches."]}, "run_times": ["search for a cluster's structures on the learned potential PET-MAD-S v1.6.0 (70 atoms): 673 s on 8 vCPUs (AMD EPYC).", "search for a cluster's structures on the learned potential PET-OMat-S v1.0.0 (70 atoms): 476 s on 8 vCPUs (AMD EPYC).", "PBEsol points of a first look at a cluster (first steps chosen on PET-MAD-S v1.6.0, corrected to them), in the DFT code, 4 runs (70 atoms): 18 to 31 s each on one H100.", "PBEsol points of a first look at a cluster (first steps chosen on PET-OMat-S v1.0.0, corrected to them), in the DFT code, 3 runs (70 atoms): 15 to 17 s each on one H100.", "PBEsol points that relax a cluster, with the search for lower states (first steps chosen on PET-MAD-S v1.6.0, corrected to them), in the DFT code, 3 runs (70 atoms): 30 to 72 s each on one H100.", "PBEsol points that relax a cluster, with the search for lower states (first steps chosen on PET-OMat-S v1.0.0, corrected to them), in the DFT code (70 atoms): 26 s on one H100.", "r²SCAN+rVV10 points that relax a cluster, with the search for lower states (first steps chosen on PET-MAD-S v1.6.0, corrected to them), in the DFT code (70 atoms): 62 s on one H100.", "RPBE points that relax a cluster, with the search for lower states (first steps chosen on PET-MAD-S v1.6.0, corrected to them), in the DFT code (70 atoms): 36 s on one H100.", "PBEsol single points of a cluster lifted off its slab, with the search for lower states, in the DFT code, 2 runs (6 atoms): 11 to 13 s each on one H100.", "r²SCAN+rVV10 points that relax a cluster, with the search for lower states (first steps chosen on PET-OMat-S v1.0.0, corrected to them), in the DFT code (70 atoms): 41 s on one H100.", "RPBE points that relax a cluster, with the search for lower states (first steps chosen on PET-OMat-S v1.0.0, corrected to them), in the DFT code (70 atoms): 28 s on one H100."]}